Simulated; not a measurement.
{"material": "OsAl", "structure_type": "CsCl type", "space_group": "Pm-3m (221)", "method": "Plane-wave PAW DFT, on a perfect, fully ordered crystal. r²SCAN, PBEsol and RPBE each relaxed it at 0 K within its space group, and searched its primitive cell for a lower electronic or magnetic state. Each keeps its own lattice. The main method is r²SCAN, whose lattice and moments any further method takes, with no such search. Spin–orbit coupling is left out unless it's named. The values are thermal means at 295 K over the interpolated bands' Fermi surface, of both spins. ρλ is the resistivity times the mean free path if every state has the same path, and at equal specularity and reflection a lower one usually means that walls and grain boundaries cost less. Its mean is that of the mean conductivity. The ballistic conductance is per area of the named plane. Sheets are counted in the double-zone scheme where the space group sticks bands together. A separate HSE06 run did search for a lower state, and the doubts give its result. These values have no lab check of their own.", "conventional_cell_by_method": {"r²SCAN": {"a_A": 2.9976}, "PBEsol": {"a_A": 2.9927}, "RPBE": {"a_A": 3.0334}}, "primitive_cell_in_r²SCAN": {"vectors_A": [[2.9976, 0.0, 0.0], [0.0, 2.9976, 0.0], [0.0, 0.0, 2.9976]], "fractional_sites": [["Al", 0.0, 0.0, 0.0], ["Os", 0.5, 0.5, 0.5]]}, "by_method": {"r²SCAN": {"rho_lambda_1e-16_ohm_m2": 5.58, "ballistic_conductance_1e15_S_m2": {"(001)": 1.26, "(110)": 1.36, "(111)": 1.38, "mean over all planes": 1.34}, "area_of_both_spins_per_A2": 54.7, "mean_speed_1e5_m_s": 8.44, "states_per_eV_and_atom": 0.621}, "PBEsol": {"rho_lambda_1e-16_ohm_m2": 5.51, "ballistic_conductance_1e15_S_m2": {"(001)": 1.27, "(110)": 1.38, "(111)": 1.4, "mean over all planes": 1.36}, "area_of_both_spins_per_A2": 55.5, "mean_speed_1e5_m_s": 8.28, "states_per_eV_and_atom": 0.64}, "RPBE": {"rho_lambda_1e-16_ohm_m2": 5.69, "ballistic_conductance_1e15_S_m2": {"(001)": 1.23, "(110)": 1.33, "(111)": 1.36, "mean over all planes": 1.32}, "area_of_both_spins_per_A2": 53.7, "mean_speed_1e5_m_s": 7.89, "states_per_eV_and_atom": 0.681}, "r²SCAN with spin–orbit coupling": {"rho_lambda_1e-16_ohm_m2": 6.09, "ballistic_conductance_1e15_S_m2": {"(001)": 1.2, "(110)": 1.24, "(111)": 1.24, "mean over all planes": 1.23}, "area_of_both_spins_per_A2": 50.2, "mean_speed_1e5_m_s": 7.81, "states_per_eV_and_atom": 0.607}, "LAK": {"rho_lambda_1e-16_ohm_m2": 5.65, "ballistic_conductance_1e15_S_m2": {"(001)": 1.25, "(110)": 1.34, "(111)": 1.36, "mean over all planes": 1.33}, "area_of_both_spins_per_A2": 54.1, "mean_speed_1e5_m_s": 8.36, "states_per_eV_and_atom": 0.611}, "TASK": {"rho_lambda_1e-16_ohm_m2": 5.58, "ballistic_conductance_1e15_S_m2": {"(001)": 1.26, "(110)": 1.36, "(111)": 1.38, "mean over all planes": 1.34}, "area_of_both_spins_per_A2": 54.8, "mean_speed_1e5_m_s": 8.89, "states_per_eV_and_atom": 0.591}, "HSE06": {"rho_lambda_1e-16_ohm_m2": 5.62, "ballistic_conductance_1e15_S_m2": {"(001)": 1.25, "(110)": 1.35, "(111)": 1.37, "mean over all planes": 1.33}, "area_of_both_spins_per_A2": 54.4, "mean_speed_1e5_m_s": 9.38, "states_per_eV_and_atom": 0.557}}, "mean_rho_lambda": {"range_across_methods_as_percent_of_their_mean": 10.0, "over_copper's_in_the_same_functional": {"r²SCAN": 0.85, "PBEsol": 0.844, "RPBE": 0.822, "r²SCAN with spin–orbit coupling": 0.925, "LAK": 0.857, "TASK": 0.85, "HSE06": 0.854}}, "sheets_in_r²SCAN_at_0_K_with_at_least_1_percent_of_the_area": [{"copies": 1, "form": "open", "percent_of_the_area": 36.0, "mean_speed_1e5_m_s": 5.29}, {"copies": 1, "form": "closed, around holes", "percent_of_the_area": 31.0, "mean_speed_1e5_m_s": 9.38}, {"copies": 1, "form": "closed, around holes", "percent_of_the_area": 21.0, "mean_speed_1e5_m_s": 11.4}, {"copies": 1, "form": "closed, around holes", "percent_of_the_area": 6.7, "mean_speed_1e5_m_s": 15.0}, {"copies": 1, "form": "closed, around holes", "percent_of_the_area": 3.7, "mean_speed_1e5_m_s": 4.39}, {"copies": 1, "form": "closed, around holes", "percent_of_the_area": 2.5, "mean_speed_1e5_m_s": 5.01}], "percent_of_the_projected_states_within_0.1_eV_of_the_Fermi_level_in_r²SCAN": {"Al s": 1, "Al p": 11, "Al d": 1, "Os s": 2, "Os p": 3, "Os d": 83}, "notes_on_the_results": {"doubts": ["In HSE06 the program warned of a possible lower state, with a gap or unpaired spins, though true metals can get that warning too. A search of the primitive cell found none."]}, "run_times": ["r²SCAN relaxation of the crystal, with a search for lower electronic states, in the DFT code (2 atoms): 17 s on 16 vCPUs (AMD EPYC).", "PBEsol relaxation of the crystal, with a search for lower electronic states, in the DFT code (2 atoms): 12 s on 32 vCPUs (AMD EPYC).", "RPBE relaxation of the crystal, with a search for lower electronic states, in the DFT code (2 atoms): 13 s on 32 vCPUs (AMD EPYC).", "r²SCAN Fermi surface, in the DFT code (2 atoms): 8 s on 16 vCPUs (AMD EPYC).", "PBEsol Fermi surface, in the DFT code (2 atoms): 7 s on 16 vCPUs (AMD EPYC).", "RPBE Fermi surface, in the DFT code (2 atoms): 7 s on 16 vCPUs (AMD EPYC).", "r²SCAN with spin–orbit coupling Fermi surface, in the DFT code (2 atoms): 11 s on 16 vCPUs (AMD EPYC).", "LAK Fermi surface, in the DFT code (2 atoms): 9 s on 16 vCPUs (AMD EPYC).", "TASK Fermi surface, in the DFT code (2 atoms): 8 s on 16 vCPUs (AMD EPYC).", "HSE06 Fermi surface, in the DFT code (2 atoms): 10 s on 16 vCPUs (AMD EPYC).", "HSE06 Fermi surface after a search for lower electronic states, in the DFT code (2 atoms): 41 s on 16 vCPUs (AMD EPYC)."]}